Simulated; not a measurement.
{"title": "Diffusion of Ta through orthorhombic MoN, as an interstitial", "series": ["Guests in orthorhombic MoN, between the sites", "Ta in conducting nitrides, between the sites"], "method": "Plane-wave PAW DFT in our DFT code, in a neutral periodic cell of the ideal crystal, of fixed size, at 0 K, with no zero-point energy or spin–orbit coupling. The learned potential PET-OMat-S 1.0 proposed starting structures, and gives none of the values. r²SCAN relaxed them with quicker settings: a 2×2×2 k-mesh, a smearing of 0.2 eV, coarser grids, larger cores for a host's late metals, and plane waves that fade out around 390 eV. r²SCAN's energies are single points at those structures, on a 7×7×6 mesh (interpolated from a coarser one) with that cutoff at 510 eV and a search for lower electronic and magnetic states, and are extrapolated from a smearing of 0.1 eV to none. PBEsol, RPBE and optB86b-vdW gave single points on the coarse mesh, with spin only where r²SCAN has moments and with those structures stretched to each one's own lattice, and take r²SCAN's correction for the mesh. Tantalum has 13 valence electrons.", "search": "The potential found 30 forms and tried 130 paths between them. r²SCAN then made 28 relaxations, screened the saddles that could matter by single points, and made 21 climbing-image elastic bands, from bent starts. No saddle's vibrations were calculated. The search lets the guest push out a host atom that stays near, but adds no other defect to the ideal crystal. This is diffusion through the perfect lattice, while in a real film grain boundaries are often much faster.", "definitions": "The migration barrier is the highest saddle of the lowest path found on which the guest can travel without end, over the defect's lowest form. The highest saddle over the guest's own element is the solution energy plus the barrier. The guest comes from body-centred cubic Ta. A relaxation volume is by how much the defect would swell the crystal at a fixed shape (which the bulk modulus also assumes), and directions are on the conventional cell's three axes.", "known_errors": "Interstitials' barriers in compounds haven't been checked against measurements. In tests, a final mesh 1.6 times as dense moved 9 barriers by 0.01 eV on average (0.4% of their size, and 0.03 eV at most), and 21 vacancies' formation energies by 0.03 eV on average (1.4% of their size, and 0.13 eV at most). Cells of twice the size moved 14 barriers by 0.09 eV on average (3.0% of their size, and 0.39 eV at most), and 12 vacancies' formation energies by 0.07 eV on average (2.3% of their size, and 0.29 eV at most). VASP in our DFT code's place moved 7 barriers by 0.01 eV on average (0.3% of their size, and 0.02 eV at most), and 4 vacancies' formation energies by 0.01 eV on average (0.3% of their size, and 0.02 eV at most). The search can miss a lower path or form. Of 53 routes that a test searched again, twice as hard and with other potentials, 4 ended with a saddle or a resting form over 0.1 eV lower, and 2 with one that much higher, by up to 23% of the barrier. ", "doubts": ["Some of these results are doubtful; see the notes after them."], "host": {"name": "orthorhombic MoN", "structure": "MnP type, a distortion of the NiAs stacking, as a model of the hexagonal δ phase, which is unstable at 0 K in r²SCAN", "space_group": "Pnma (62)", "r²SCAN lattice constants, Å": [5.619, 2.854, 5.016], "r²SCAN bulk modulus, GPa": 355, "supercell": "96 sites, at least 10.24 Å from their images", "formation energy, eV per atom": {"r²SCAN": -0.51, "PBEsol": -0.61, "RPBE": -0.22, "optB86b-vdW": -0.59}, "r²SCAN mean Bader charges, e": {"Mo": 1.48, "N": -1.48}, "r²SCAN chemical potentials, in eV from the pure elements'": {"Mo-rich": {"Mo": 0.0, "N": -1.03}, "N-rich": {"Mo": -1.03, "N": 0.0}}}, "values": {"migration barrier, eV": {"r²SCAN": 2.5, "PBEsol": 2.19, "RPBE": 2.26, "optB86b-vdW": 2.21}, "solution energy, eV": {"r²SCAN": 7.0, "PBEsol": 7.23, "RPBE": 6.56, "optB86b-vdW": 6.96}, "highest saddle over the guest's own element, eV": {"r²SCAN": 9.5, "PBEsol": 9.41, "RPBE": 8.82, "optB86b-vdW": 9.17}, "directions": "That barrier is for travel along [1 0 0] or any equivalent.", "migration barrier in all three dimensions, eV": {"r²SCAN": 2.6, "PBEsol": 2.72, "RPBE": 2.53, "optB86b-vdW": 2.61}, "with the guest never resting on a host atom's site": {"lowest such form over the lowest of all, eV": {"r²SCAN": 1.74, "PBEsol": 1.79, "RPBE": 1.75, "optB86b-vdW": 1.74}, "migration barrier from that form, eV": {"r²SCAN": 4.37, "PBEsol": 3.83, "RPBE": 3.84, "optB86b-vdW": 3.91}}, "agreement": "r²SCAN, PBEsol, RPBE and optB86b-vdW put the migration barrier from 2.19 to 2.50 eV, a spread of 12% of r²SCAN's value."}, "rates": {"about": "Each is log₁₀ of a rate in s⁻¹, as ν exp(−E/kT) with that functional's energy. ν is 3.5 THz, the frequency in a sine-shaped well of the limiting hop's r²SCAN height, length and mass. That leaves out the entropy and the number of equivalent hops, which can add two or more decades, and an error of 0.1 eV is 0.75 decades at 400 °C.", "one interstitial's passages over the highest saddle": {"100 °C": {"r²SCAN": -21.2, "PBEsol": -17.0, "RPBE": -18.0, "optB86b-vdW": -17.3}, "400 °C": {"r²SCAN": -6.2, "PBEsol": -3.8, "RPBE": -4.4, "optB86b-vdW": -4.0}, "800 °C": {"r²SCAN": 0.8, "PBEsol": 2.3, "RPBE": 1.9, "optB86b-vdW": 2.2}}}, "the lowest form, in r²SCAN": {"form": "The guest is on a site of Mo, 0.04 Å from its centre. An atom of Mo (2.7 Å from the guest) lies off the sites, 1.9 Å from an atom of N.", "guest's nearest atoms' distances, Å": {"N": [2.13, 2.13, 2.14, 2.16, 2.24, 2.29], "Mo": [2.7]}, "guest's Bader charge, e": 2.01, "guest's Bader volume, Å³": 10.3, "guest's moment, μB": 0.0, "relaxation volume, Å³": 25.1, "atoms around the guest (x y z from it, Å)": "N -1.44 -0.03 -1.57; N -1.26 -1.42 0.96; N -1.31 1.40 0.95; N 1.50 -1.50 -0.41; N 1.52 1.52 -0.62; N 1.37 0.02 1.84; Mo 1.91 -0.18 -1.89; Mo -2.78 -0.06 0.21; Mo -0.02 1.58 -2.38; Mo 0.02 2.87 0.03; Mo 0.02 -2.95 0.04; Mo 2.91 0.03 0.45; Mo -0.05 -1.65 -2.48; Mo 0.00 1.38 2.74; Mo 0.00 -1.38 2.77"}, "the highest saddle, in r²SCAN": {"on a hop in which": "the guest moves 1.3 Å", "guest's nearest atoms' distances, Å": {"N": [1.95, 1.95, 1.97, 2.45, 2.48], "Mo": [2.5, 2.51, 2.51, 2.52, 2.53]}, "guest's Bader charge, e": 1.55, "guest's Bader volume, Å³": 9.5, "guest's moment, μB": 0.0, "relaxation volume, Å³": 24.5, "atoms around the guest (x y z from it, Å)": "N 0.04 -1.67 -1.01; N 0.06 1.67 -1.00; N -0.10 -0.01 1.97; N -2.45 0.00 -0.03; N 2.48 0.00 -0.02; Mo -1.50 -1.76 0.96; Mo 1.50 1.72 1.04; Mo -1.52 1.75 0.98; Mo 1.52 -1.71 1.07; Mo -1.48 -0.01 -2.05; Mo 1.51 0.00 -2.05; N -0.06 2.95 1.76; N -0.06 -2.95 1.76"}, "path": {"about": "Energies here are r²SCAN's with the quicker settings, over form A, which is the lowest with the final ones. These hops can be repeated without end, and each round advances the guest by 2.81 Å along [1 0 0] on average.", "forms": {"A": {"energy, eV": 0.0, "form": "The guest is on a site of Mo, 0.04 Å from its centre. An atom of Mo (2.7 Å from the guest) lies off the sites, 1.9 Å from an atom of N."}, "B": {"energy, eV": 1.74, "form": "The guest lies off the sites, 1.53 Å from the nearest. Empty or shared site: Mo (1.6 Å from the guest). An atom of Mo (2.4 Å from the guest) lies off the sites, 1.95 Å from an atom of N."}, "C": {"energy, eV": 1.86, "form": "The guest lies off the sites, 1.48 Å from the nearest. Empty or shared site: Mo (1.5 Å from the guest). An atom of Mo (2.3 Å from the guest) lies off the sites, 1.96 Å from an atom of N."}, "D": {"energy, eV": 0.61, "form": "The guest is on a site of Mo, 0.23 Å from its centre. An atom of Mo (2.6 Å from the guest) lies off the sites, 1.89 Å from an atom of N."}, "E": {"energy, eV": 0.73, "form": "The guest is on a site of Mo, 0.13 Å from its centre. Empty or shared site: Mo (2.9 Å from the guest). An atom of Mo (2.7 Å from the guest) lies off the sites, 1.99 Å from an atom of N. An atom of Mo (3.1 Å from the guest) lies off the sites, 1.96 Å from an atom of N."}, "F": {"energy, eV": 0.13, "form": "The guest is on a site of Mo, 0.02 Å from its centre. An atom of Mo (4.2 Å from the guest) lies off the sites, 1.91 Å from an atom of N."}, "G": {"energy, eV": 0.28, "form": "The guest is on a site of Mo, 0.13 Å from its centre. An atom of Mo (4.4 Å from the guest) lies off the sites, 1.91 Å from an atom of N."}}, "hops": [{"from": "A", "to": "B", "in which": "an atom of Mo moves 2.44 Å and the guest moves 2.27 Å", "top, eV": 2.39}, {"from": "B", "to": "C", "in which": "the guest moves 1.3 Å", "top, eV": 2.52}, {"from": "C", "to": "D", "in which": "an atom of Mo moves 1.51 Å and the guest moves 1.27 Å", "top, eV": 2.35}, {"from": "D", "to": "E", "in which": "an atom of Mo moves 1.4 Å", "top, eV": 0.95}, {"from": "E", "to": "F", "in which": "an atom of Mo moves 1.45 Å and an atom of Mo moves 1.12 Å", "top, eV": 1.28}, {"from": "F", "to": "G", "in which": "an atom of Mo moves 1.91 Å and an atom of Mo moves 1.56 Å", "top, eV": 0.89}, {"from": "G", "to": "A", "in which": "an atom of Mo moves 2.12 Å and an atom of Mo moves 1.78 Å", "top, eV": 1.18}]}, "notes_on_the_results": {"doubts": ["With the quicker settings the perfect supercell distorts by itself, and gains 0.07 eV. Its defects may distort it differently, so their energies are uncertain by about that much."]}, "run_times": ["r²SCAN relaxation of the perfect supercell, in our DFT code (96 atoms): 48 s on 16 vCPUs (AMD EPYC).", "r²SCAN single points at the full cutoff, on the fine mesh with a search for lower electronic states, and on the coarse mesh, in our DFT code, 9 runs (96 to 97 atoms): 607 to 2,299 s each on 16 vCPUs (AMD EPYC, Intel Xeon).", "single points in PBEsol, RPBE, optB86b-vdW, in our DFT code, 2 runs (96 to 97 atoms): 63 to 851 s each on 8 vCPUs (AMD EPYC, AMD EPYC 9755).", "relaxations of a reference crystal or molecule in each functional, in our DFT code, 8 runs (1 to 8 atoms): 5 to 66 s each on 8 vCPUs (AMD EPYC).", "a search for forms and paths with the learned potential PET-OMat-S 1.0, which only proposes structures (97 atoms): 4,022 s on 8 vCPUs (AMD EPYC).", "a stretch of the search for the lowest path, which is many r²SCAN relaxations and elastic bands, in our DFT code, 7 runs (97 atoms): 7 to 3,680 s each on 16 vCPUs (Intel Xeon)."]}